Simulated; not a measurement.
{"subject": "Segregation of Si to the Σ17 (530)[001] symmetric tilt boundary of W (bcc)", "series": ["Guests at the Σ17 (530)[001] symmetric tilt boundary of W (bcc), in which the guest changes", "Si at the grain boundaries of W (bcc), in which the boundary changes", "Si at the Σ17 (530)[001] symmetric tilt boundary of bcc metals, in which the host changes"], "method": "Plane-wave PAW r²SCAN, at a cutoff of 330 eV, with no spin–orbit coupling, zero-point energy or entropy. The periodic cell has 144 sites and one guest for every 0.88 nm² of the boundary, 9.5 Å from its images. Its size is fixed, and its second boundary, whose atoms are held, is 13.3 Å away. The learned potential PET-MAD proposed forms at the boundary from 62 starts. r²SCAN relaxed 6 of those forms, mostly the likeliest to be lowest. The perfect crystal, in a cell of 128 sites, was searched likewise. The starts had the guest both on sites and in holes, and an atom that it replaces goes to the perfect crystal. A guest beside a vacancy wasn't tried, and a large one may lie lower there. Relaxations ran to 0.015 eV/Å, looser than the program's default, on 4 k-points with a Gaussian smearing of 0.25 eV. Each energy is a single point on 25 k-points, at a smearing of 0.15 eV, with a search for lower electronic states, extrapolated to no smearing. In those the program solves a few k-points and interpolates to the rest, which isn't its default, and the search's trials take a coarser mesh. The other cells' meshes are about as dense. The other methods are such single points on r²SCAN's lowest structures, scaled to their own volume of W: PBEsol (330 eV, lengths × 0.9952) and RPBE (330 eV, lengths × 1.0091). Neighbours are an element's atoms up to 1.25 times as far as its nearest. A segregation energy is a form's energy less that of the guest's lowest form in the perfect crystal, so a negative one means that the boundary binds it. Whether the guest would dissolve or precipitate isn't tested.", "known_errors": "In our tests on 14 cases in metals, twice the area moved the lowest segregation energy by 0.04 eV on average (6% of the mean size, and at most 0.20 eV), and the change in the work of separation by 0.05 eV on average (5% of the mean size, and at most 0.39 eV). Harder searches on other potentials found a form over 0.05 eV lower, in the bulk or at the boundary, in none of 40 random cases, and on the faces in 1 of 40.", "lab_check": "This sort missed its lab check, of segregation energies in metals. Differences between guests' enthalpies in one metal were off by 0.43 eV, or 139% of their measured size. The median of three of our higher-energy boundaries stood for a polycrystal. Ours is the lowest site's energy at 0 K, while a measurement is made hot, and averages over many sites.", "clean_boundary": {"method": "r²SCAN", "crystal": "bcc", "sigma": 17, "disorientation_deg": 28.07, "energy_J_m2": 2.791, "excess_volume_A": 0.29, "work_of_separation_J_m2": 5.08, "roomiest_hole_radius_A": 2.07, "roomiest_hole_radius_in_the_bulk_A": 1.77, "repeat_in_coincidence_cells": 1, "found_by": "A search of 1,990 trials on interatomic potentials, ranked by the learned PET-MAD, varied the grains' slide, the boundary's number of atoms and its repeat, at the crystal's composition. r²SCAN relaxed the lowest candidates, and this is the lowest of those that ended soundly, or the simplest that ties with it. Another form lies within 3% of its energy."}, "in_the_perfect_crystal": [{"form": "in place of W", "r²SCAN": {"site_without_the_guest": {"neighbours": "14 W at a mean 2.92 Å", "Voronoi_volume_A3": 15.9}, "guest_to_neighbours_A": {"W": [2.75, 2.75, 2.75, 2.75, 2.75, 2.75, 2.75, 2.75, 3.14, 3.14, 3.14, 3.14, 3.14, 3.14]}, "guest_Voronoi_volume_A3": 15.9, "largest_move_of_the_host_A": 0.03, "guest_Bader_charge_e": -0.4}}], "at_the_boundary": [{"form": "interstitial, 0.5 Å from the plane", "such_places_per_nm2": 6.83, "r²SCAN": {"nearest_site_of_the_clean_cell_A": 1.71, "guest_to_neighbours_A": {"W": [2.32, 2.33, 2.49, 2.5, 2.57, 2.59, 2.62, 2.66]}, "guest_Voronoi_volume_A3": 13.0, "largest_move_of_the_host_A": 0.63, "guest_Bader_charge_e": -0.44, "segregation_energy_eV": -1.32}}, {"form": "in place of W, 0.6 Å from the plane", "such_places_per_nm2": 6.83, "r²SCAN": {"site_without_the_guest": {"neighbours": "8 W at a mean 2.75 Å", "Voronoi_volume_A3": 16.5}, "guest_to_neighbours_A": {"W": [2.44, 2.46, 2.65, 2.7, 2.84, 2.87, 2.92, 2.97, 3.02]}, "guest_Voronoi_volume_A3": 16.0, "largest_move_of_the_host_A": 0.12, "guest_Bader_charge_e": -0.45, "segregation_energy_eV": -1.24}}, {"form": "interstitial, 1.4 Å from the plane", "such_places_per_nm2": 6.83, "r²SCAN": {"nearest_site_of_the_clean_cell_A": 1.09, "guest_to_neighbours_A": {"W": [2.31, 2.39, 2.44, 2.58, 2.62, 2.66, 2.7, 2.71, 2.72]}, "guest_Voronoi_volume_A3": 13.4, "largest_move_of_the_host_A": 1.3, "guest_Bader_charge_e": -0.4, "segregation_energy_eV": -1.02}}, {"form": "in place of W, 1.6 Å from the plane", "such_places_per_nm2": 6.83, "r²SCAN": {"site_without_the_guest": {"neighbours": "9 W at a mean 2.78 Å", "Voronoi_volume_A3": 15.9}, "guest_to_neighbours_A": {"W": [2.43, 2.49, 2.57, 2.7, 2.72, 2.72, 2.86, 2.92, 3.02]}, "guest_Voronoi_volume_A3": 15.3, "largest_move_of_the_host_A": 0.41, "guest_Bader_charge_e": -0.47, "segregation_energy_eV": -1.01}}, {"form": "in place of W, 2.6 Å from the plane (the tightest site)", "such_places_per_nm2": 6.83, "r²SCAN": {"site_without_the_guest": {"neighbours": "12 W at a mean 2.86 Å", "Voronoi_volume_A3": 15.8}, "guest_to_neighbours_A": {"W": [2.44, 2.52, 2.58, 2.63, 2.72, 2.74, 2.89, 2.93, 2.93]}, "guest_Voronoi_volume_A3": 15.0, "largest_move_of_the_host_A": 0.52, "guest_Bader_charge_e": -0.44, "segregation_energy_eV": -0.7}}, {"form": "in place of W, 0.8 Å from the plane (the roomiest site)", "such_places_per_nm2": 6.83, "r²SCAN": {"site_without_the_guest": {"neighbours": "12 W at a mean 2.98 Å", "Voronoi_volume_A3": 18.0}, "guest_off_that_site_A": 0.4, "guest_to_neighbours_A": {"W": [2.63, 2.65, 2.65, 2.72, 2.77, 2.84, 2.87, 2.97, 2.99, 3.19, 3.24]}, "guest_Voronoi_volume_A3": 17.2, "largest_move_of_the_host_A": 0.15, "guest_Bader_charge_e": -0.46, "segregation_energy_eV": -0.57}}], "lowest_form": {"segregation_energy_eV": {"r²SCAN": -1.32, "PBEsol": -1.03, "RPBE": -1.17}, "agreement": "The methods agree on the sign. In r²SCAN, PBEsol and RPBE the boundary binds the guest. They span 0.29 eV, or 22% of the largest."}, "cohesion": {"method": "The cell is parted at the weakest cut that was found for the clean boundary (others may be as weak) by 13 Å of vacuum, with a dipole correction, and relaxed. The change in the work of separation is the guest's energy on the faces less that in its lowest form at the boundary (Rice and Wang's measure), so a positive one strengthens it and a negative one embrittles it. This is ideal brittle parting, with no plasticity, and it matters only as far as the guest gathers there. r²SCAN relaxed 2 of the potential's forms on the faces.", "lab_check": "This sort passed its lab check, of the sign of a guest's effect on cohesion in metals. Most of those measurements are loose, and the size of the change is unchecked.", "with_the_guest_in_its_lowest_form_on_or_just_under_either_face": {"form": "added, 0.3 Å beyond the outermost plane of a face", "r²SCAN": {"guest_to_neighbours_A": {"W": [2.53, 2.53, 2.58, 2.58, 2.75, 3.16]}, "largest_move_of_the_host_A": 0.11, "guest_Bader_charge_e": -0.58, "change_in_work_function_eV": 0.11, "segregation_energy_eV": -2.98}, "change_in_work_of_separation_eV_per_guest": {"r²SCAN": -1.67, "PBEsol": -1.65, "RPBE": -1.56}, "at_this_coverage": {"r²SCAN": {"J_m2": -0.3, "percent_of_the_clean_work": -6.0}}, "agreement": "The methods agree on the sign. In r²SCAN, PBEsol and RPBE it lowers the work of separation of the boundary. They span 0.11 eV, or 7% of the largest."}, "with_the_guest_left_where_that_cut_finds_it": "the same form"}, "structure": {"about": "The lowest form at the boundary, relaxed in r²SCAN, in Å, from the guest outwards. The boundary is normal to z.", "cell": [[9.507, 0.0, 0.0], [4.753, 9.239, 0.0], [0.0, 0.0, 26.667]], "atoms": "Si 0.00 0.00 0.00; W 1.38 0.67 1.75; W -1.34 0.80 -1.74; W -1.59 -1.91 -0.03; W 1.64 -1.89 -0.02; W -1.99 0.64 1.51; W 1.97 0.75 -1.52; W 0.23 -1.44 -2.18; W -0.20 -1.59 2.13; W -0.53 2.82 1.11; W 0.48 2.93 -1.16; W -0.36 1.13 3.73; W -2.95 -1.43 -2.17; W 0.36 1.30 -3.76; W 2.98 -1.59 2.13; W 2.65 2.88 1.14; W 0.08 -4.08 -0.18; W -2.70 2.96 -1.15; W 3.41 -1.42 -2.15; W -3.38 -1.59 2.12; W -1.27 -0.87 -4.31; W 1.28 -1.06 4.28; W 4.33 0.63 1.42; W -4.33 0.74 -1.45; W -1.30 -3.62 -2.60; W 1.32 -3.77 2.52; W -1.89 -1.05 4.25; W 1.91 -0.87 -4.28; W 1.21 3.35 3.22; W 3.66 2.91 -1.13; W 1.87 -3.61 -2.59; W 2.86 1.13 3.77; W -1.85 -3.77 2.52; W -2.85 1.30 -3.79; W -1.22 3.52 -3.22; W -1.96 3.34 3.18; W -4.72 -1.76 -0.02; W 1.95 3.50 -3.20; W -3.11 -4.09 -0.20; W -3.52 1.12 3.69; W 3.52 1.29 -3.72; W 0.33 -3.04 -4.81; W -0.31 -3.22 4.76; W -4.44 -0.87 -4.28; W 1.24 1.67 5.88; W -4.48 -3.61 -2.58; W -1.23 1.87 -5.90; W -2.84 -3.04 -4.81; W 4.39 3.34 3.20; W -1.93 1.67 5.86; W 2.85 -3.22 4.76; W -0.33 -0.51 6.42; W 1.94 1.86 -5.88; W 0.35 -0.30 -6.46; W 5.80 2.82 1.11; W -0.34 3.85 5.33; W -5.05 -1.05 4.25; W 0.35 4.04 -5.36; W -3.48 -3.22 4.77; W -5.01 -3.77 2.51; W 5.11 3.51 -3.20; W 2.84 -0.51 6.43; W -2.82 -0.31 -6.46; W 2.83 3.85 5.33; W -3.50 -0.51 6.42; W 3.52 -0.30 -6.46; W -6.25 -4.06 -0.11; W -1.23 -2.48 -6.98; W 1.25 -2.69 6.94; W 4.43 1.67 5.88; W 3.52 4.04 -5.36; W 1.94 -2.48 -6.97; W -1.92 -2.69 6.93; W 5.10 1.87 -5.90; W -6.01 -3.03 -4.81; W -0.36 2.20 8.03; W 0.38 2.42 -8.05; W -4.40 -2.48 -6.97; W 1.24 0.03 8.58; W -1.23 0.26 -8.61; W 1.23 4.38 7.50; W 2.81 2.20 8.03; W -1.93 0.03 8.58; W 1.94 0.26 -8.60; W -2.79 2.42 -8.05; W -1.94 4.38 7.50; W 6.00 3.85 5.33; W -1.21 4.60 -7.53; W -5.09 -2.69 6.93; W 1.96 4.60 -7.53; W -3.52 2.20 8.02; W 3.55 2.42 -8.05; W 0.35 -1.94 -9.13; W -0.35 -2.15 9.10; W 6.69 4.04 -5.36; W 4.41 0.03 8.59; W -4.41 0.26 -8.61; W 4.40 4.38 7.50; W -2.82 -1.94 -9.13; W 2.82 -2.16 9.10; W 3.52 -1.94 -9.13; W -3.52 -2.15 9.10; W 5.13 4.60 -7.53; W 1.19 2.72 10.17; W -1.15 -4.08 -9.72; W 1.20 -4.32 9.65; W -1.12 2.96 -10.17; W -1.98 2.72 10.17; W 2.02 -4.08 -9.72; W -1.97 -4.32 9.65; W 2.05 2.96 -10.17; W -0.31 0.57 10.77; W 0.31 0.81 -10.84; W 2.86 0.57 10.78; W -2.86 0.81 -10.84; W -3.48 0.57 10.77; W -1.33 -1.36 -11.19; W -4.32 -4.08 -9.72; W 4.36 2.72 10.17; W 1.29 -1.64 11.22; W 3.48 0.81 -10.84; W 1.84 -1.36 -11.19; W -1.88 -1.64 11.22; W -5.14 -4.32 9.65; W 5.22 2.96 -10.17; W -4.50 -1.36 -11.19; W -5.05 -1.64 11.22; W -0.48 -3.81 11.89; W 0.65 -3.61 -12.06; W -0.54 3.26 12.24; W 0.69 3.39 -12.26; W 2.69 -3.81 11.89; W -2.52 -3.61 -12.06; W 2.63 3.26 12.24; W -2.48 3.39 -12.26; W -3.65 -3.81 11.89; W 1.44 1.01 13.11; W -1.73 1.01 13.11; W 3.86 3.39 -12.26; W -0.10 -1.23 13.31; W 3.07 -1.23 13.31; W -3.27 -1.23 13.31; W -5.69 -3.61 -12.06; W 5.80 3.26 12.24; W 4.61 1.01 13.11"}, "run_times": ["relaxations with the learned potential PET-MAD, which propose the guest's sites, 3 runs (128 to 144 atoms): 92 to 283 s each on 16 vCPUs (AMD EPYC, Intel Xeon).", "r²SCAN relaxation, 19 runs (128 to 145 atoms): 111 to 1,606 s each on 8 vCPUs (AMD EPYC, AMD EPYC 9755, Intel Xeon).", "r²SCAN single point, with a search for lower electronic states, in the DFT code, 3 runs (128 to 144 atoms): 31 to 64 s each on one H200.", "r²SCAN single point, with a search for lower electronic states, in the DFT code, 7 runs (128 to 145 atoms): 631 to 1,638 s each on 16 vCPUs (AMD EPYC, AMD EPYC 9755, Intel Xeon, Intel Xeon 6975P-C, Intel Xeon Platinum 8488C).", "PBEsol stresses of the perfect crystal, for its lattice, in the DFT code (1 atoms): 4 s on 16 vCPUs (AMD EPYC).", "PBEsol single point, with a search for lower electronic states, in the DFT code (128 atoms): 212 s on 16 vCPUs (Intel Xeon).", "PBEsol single point, with a search for lower electronic states, in the DFT code (128 atoms): 14 s on one H200.", "RPBE stresses of the perfect crystal, for its lattice, in the DFT code (1 atoms): 5 s on 16 vCPUs (AMD EPYC).", "RPBE single point, with a search for lower electronic states, in the DFT code (128 atoms): 123 s on 16 vCPUs (Intel Xeon).", "RPBE single point, with a search for lower electronic states, in the DFT code (128 atoms): 12 s on one H200.", "PBEsol single point, with a search for lower electronic states, in the DFT code, 4 runs (144 to 145 atoms): 26 to 42 s each on one H100.", "RPBE single point, with a search for lower electronic states, in the DFT code, 4 runs (144 to 145 atoms): 21 to 35 s each on one H100.", "r²SCAN single point, with a search for lower electronic states, in the DFT code (145 atoms): 77 s on one H100."]}